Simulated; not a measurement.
{"title": "Diffusion of Br through NbAl₃, as an interstitial", "series": ["Br in intermetallic compounds, between the sites", "Light impurities in NbAl₃, between the sites"], "method": "Plane-wave PAW DFT in VASP 6.6.1, in a neutral periodic cell of the ideal crystal, of fixed size, with no spin–orbit coupling. The supercells have no spin, though PBEsol tested the guest's main structures for a moment. The learned potentials PET-OMat-S 1.0 and PET-MAD-S 1.6 proposed structures and shaped the optimiser's steps, and give none of the values. r²SCAN relaxed them with quicker settings: a coarse 2×2×2 k-mesh, a smearing of 0.2 eV, a cutoff of 400 eV, and softer PAW datasets, some with fewer semicore shells. Those also gave the guest's force constants, by central differences with the host held still. Its final energies are single points at 500 eV, with the recommended or harder datasets, on a 5×5×4 mesh in the coarse mesh's density (Harris's energy), extrapolated from a smearing of 0.1 eV to none. For those each structure was given any symmetry that it had within 0.1 Å, and stretched to those datasets' lattice, which was relaxed at 800 eV. r²SCAN+rVV10, PBEsol and RPBE gave single points at those structures on the coarse mesh, stretched to each one's own lattice (for r²SCAN+rVV10 only to first order, by the pressure), and take r²SCAN's correction for the mesh and its force constants. Each relaxed its own gases and elements.", "search": "Between them the potentials found 25 forms and tried 154 paths. r²SCAN's runs on those that could matter numbered 45 for single points, 5 for relaxations and 12 for searches for saddles. Each new saddle that converged was followed down to its ends. Twenty random cases were searched again, harder and from another seed but with the same potentials. They gave no path that was over 0.02 eV (1%) lower. The guest may push out a host atom that stays near, but the crystal has no other defect. In a real film, grain boundaries are often much faster than the lattice.", "definitions": "A migration barrier is the highest saddle of the lowest path found on which the guest can travel without end in those directions, over its lowest form. Directions are on the conventional cell's three axes. The diffusivity is a lone interstitial's, from harmonic transition-state theory for each hop found, summed over the crystal's network of them. It counts only the guest's own vibrations, and leaves out the host's, tunnelling, recrossing, expansion, melting and changes of phase. The theory fails where a barrier is under a few kT, and an error of 0.1 eV is 0.75 decades at 400 °C. The activation energy and D₀ are those of the tangent to ln D against 1/kT. The permeability is the interstitials' steady flux times a film's thickness, with 1 bar of each named gas on one side and no guest on the other. It assumes a dilute solution, surfaces in equilibrium with the gases, and that no compound of the guest forms, so under a reactive gas it's only a coefficient, to be scaled down to the guest's real activity. A relaxation volume is the defect's swelling of the crystal at a fixed shape: the rise in the cell's pressure times its volume, over the bulk modulus for an even scaling of the perfect crystal. A free crystal's can differ much where the crystal is anisotropic or its atoms shift under pressure, and a small one even in sign. The strain energy is roughly what the even swelling would release, and hasn't been taken off.", "known_errors": "We found no sound measurement for this sort of guest and host, so these values are unchecked. In tests, a still finer mesh moved barriers by up to 0.04 eV (3%) in eight cases, harder datasets at 600 eV by up to 0.01 eV (1%) in six, and a self-consistent density by as much in five. The fine mesh's own correction can be 0.2 eV (about 10%), so the path that the coarse one chose may not be quite the lowest. The cell's size wasn't tested. Relaxation volumes come from the coarse mesh, and were up to 12% off for five interstitials, and probably about 20% for copper's vacancy, though one doubtful test gave 50%. A hop that seemed to lie well under the highest had only one single point, which can miss its top.", "doubts": ["Some of these results are doubtful; see the notes after them."], "host": {"name": "NbAl₃", "structure": "TiAl₃ type", "space_group": "I4/mmm (139)", "r²SCAN lattice constants, Å": [3.831, 3.831, 8.57], "r²SCAN bulk modulus, under a uniform stretch with no relaxation, GPa": 137, "supercell": "108 sites, about 12 Å or more from their images", "formation energy, eV per atom": {"r²SCAN": -0.48, "r²SCAN+rVV10": -0.48, "PBEsol": -0.42, "RPBE": -0.42}, "r²SCAN mean Bader charges, e": {"Nb": -0.7, "Al": 0.23}}, "traps": "In r²SCAN, the Al vacancy binds this guest by 6.01 eV. In r²SCAN, the Nb vacancy binds this guest by 5.64 eV. With vacancies in equilibrium, r²SCAN has at most about 10^-26 of the guests as interstitials at 400 °C. So a measured diffusivity would be that much lower, unless the guest moves faster with vacancies, which wasn't calculated. Such traps lower the effective diffusivity, but not the steady permeation by interstitials.", "values": {"migration barrier within the (0 0 1) plane, eV": {"static": {"r²SCAN": 0.3, "r²SCAN+rVV10": 0.32, "PBEsol": 0.27, "RPBE": 0.32}, "with zero-point energies": {"r²SCAN": 0.3, "r²SCAN+rVV10": 0.32, "PBEsol": 0.26, "RPBE": 0.32}}, "migration barrier in all three dimensions, eV": {"static": {"r²SCAN": 1.14, "r²SCAN+rVV10": 1.16, "PBEsol": 0.86, "RPBE": 0.89}, "with zero-point energies": {"r²SCAN": 1.14, "r²SCAN+rVV10": 1.16, "PBEsol": 0.85, "RPBE": 0.88}}, "agreement": "r²SCAN, r²SCAN+rVV10, PBEsol and RPBE put the lowest static barrier from 0.27 to 0.32 eV, a spread of 17% of r²SCAN's value.", "diffusivity in the fastest direction": {"direction, in r²SCAN at 400 °C": "within the (0 0 1) plane", "log₁₀ D, with D in m²/s": {"100 °C": {"r²SCAN": -11.7, "r²SCAN+rVV10": -11.9, "PBEsol": -11.0, "RPBE": -11.8}, "400 °C": {"r²SCAN": -9.9, "r²SCAN+rVV10": -10.0, "PBEsol": -9.5, "RPBE": -9.9}, "800 °C": {"r²SCAN": -9.0, "r²SCAN+rVV10": -9.0, "PBEsol": -8.7, "RPBE": -8.9}}, "activation energy at 400 °C, eV": {"r²SCAN": 0.3, "r²SCAN+rVV10": 0.32, "PBEsol": 0.25, "RPBE": 0.32}, "log₁₀ D₀ at 400 °C, with D₀ in m²/s": {"r²SCAN": -7.6, "r²SCAN+rVV10": -7.6, "PBEsol": -7.6, "RPBE": -7.5}}, "diffusivity in the slowest direction": {"direction, in r²SCAN at 400 °C": "along [0 0 1]", "log₁₀ D, with D in m²/s": {"100 °C": {"r²SCAN": -22.5, "r²SCAN+rVV10": -22.8, "PBEsol": -18.5, "RPBE": -19.0}, "400 °C": {"r²SCAN": -15.7, "r²SCAN+rVV10": -15.8, "PBEsol": -13.4, "RPBE": -13.7}, "800 °C": {"r²SCAN": -12.5, "r²SCAN+rVV10": -12.6, "PBEsol": -11.1, "RPBE": -11.3}}, "activation energy at 400 °C, eV": {"r²SCAN": 1.14, "r²SCAN+rVV10": 1.16, "PBEsol": 0.84, "RPBE": 0.87}, "log₁₀ D₀ at 400 °C, with D₀ in m²/s": {"r²SCAN": -7.2, "r²SCAN+rVV10": -7.2, "PBEsol": -7.1, "RPBE": -7.1}}, "log₁₀ of the permeability in the fastest direction, in atoms m⁻¹ s⁻¹": {"under Br₂": {"100 °C": {"r²SCAN": -86.4, "r²SCAN+rVV10": -84.4, "PBEsol": -77.3, "RPBE": -84.2}, "400 °C": {"r²SCAN": -40.3, "r²SCAN+rVV10": -39.2, "PBEsol": -35.3, "RPBE": -39.1}, "800 °C": {"r²SCAN": -18.9, "r²SCAN+rVV10": -18.1, "PBEsol": -15.7, "RPBE": -18.0}}, "under HBr and H₂": {"100 °C": {"r²SCAN": -94.1, "r²SCAN+rVV10": -92.0, "PBEsol": -84.8, "RPBE": -91.1}, "400 °C": {"r²SCAN": -44.8, "r²SCAN+rVV10": -43.6, "PBEsol": -39.7, "RPBE": -43.1}, "800 °C": {"r²SCAN": -21.8, "r²SCAN+rVV10": -21.0, "PBEsol": -18.6, "RPBE": -20.6}}}}, "the lowest form, in r²SCAN": {"form": "The guest lies 1.16 Å from the nearest site, which is one of Al. Site with no atom of its own within 0.7 Å: Al (1.2 Å from the guest). An atom of Al (2.3 Å from the guest) lies off the sites, or shares one.", "guest's nearest atoms' distances, Å": {"Al": [2.26, 2.41, 2.41, 2.58, 2.81], "Nb": [2.48]}, "guest's Bader charge, e": -1.43, "guest's Bader volume, Å³": 21.0, "quanta of the guest's vibrations, meV": [19, 26, 31], "relaxation volume, Å³": 31.0, "strain energy of the fixed cell, eV": 0.24, "atoms around the guest (x y z from it, Å)": "Al 0.00 -2.24 0.31; Al 2.22 0.92 0.02; Al -2.22 0.92 0.02; Nb 0.00 0.81 -2.34; Al 0.00 0.81 2.45; Al 0.00 2.81 -0.01; Al 1.93 -1.18 -2.22; Al -1.93 -1.18 -2.22; Nb 1.95 -1.23 2.19; Nb -1.95 -1.23 2.19"}, "the highest saddle for travel within the (0 0 1) plane, in r²SCAN": {"on a hop in which": "an atom of Al moves 1.58 Å", "form": "The guest lies 1.28 Å from the nearest site, which is one of Al. Site with no atom of its own within 0.7 Å: Al (1.3 Å from the guest). An atom of Al (2.1 Å from the guest) lies off the sites, or shares one.", "guest's nearest atoms' distances, Å": {"Al": [2.15, 2.42, 2.42], "Nb": [2.38, 2.44]}, "guest's Bader charge, e": -1.44, "guest's Bader volume, Å³": 20.2, "quanta of the guest's vibrations, meV": [17, 34, 42], "relaxation volume, Å³": 34.5, "strain energy of the fixed cell, eV": 0.3, "atoms around the guest (x y z from it, Å)": "Al 0.52 0.00 -2.08; Nb -2.15 0.00 1.03; Al 0.10 2.02 1.32; Al 0.10 -2.02 1.32; Nb 2.25 0.00 0.95; Al -1.87 1.95 -1.30; Al -1.87 -1.95 -1.30; Al 0.10 0.00 3.12; Al 2.13 2.00 -1.31; Al 2.13 -2.00 -1.31"}, "the highest saddle for travel in all three dimensions, in r²SCAN": {"on a hop in which": "the guest moves 1.23 Å and an atom of Al moves 1.17 Å", "form": "The guest lies 1.3 Å from the nearest site, which is one of Al. Site with no atom of its own within 0.7 Å: Al (1.3 Å from the guest). An atom of Al (2.2 Å from the guest) lies off the sites, or shares one.", "guest's nearest atoms' distances, Å": {"Al": [2.23, 2.27, 2.73, 2.81], "Nb": [2.42, 2.42]}, "guest's Bader charge, e": -1.38, "guest's Bader volume, Å³": 20.1, "quanta of the guest's vibrations across the path, meV": [27, 37], "relaxation volume, Å³": 37.7, "strain energy of the fixed cell, eV": 0.36, "atoms around the guest (x y z from it, Å)": "Al 0.00 2.15 -0.59; Al 0.00 -0.76 2.14; Nb 2.21 -0.82 -0.53; Nb -2.21 -0.82 -0.53; Al 0.00 -2.67 -0.58; Al 0.00 -0.77 -2.70; Al -2.04 1.29 1.73; Al 2.04 1.29 1.73; Al 1.95 1.23 -2.56; Al -1.95 1.23 -2.56"}, "path": {"about": "These hops can be repeated without end, with any steps between forms that differ by under 0.35 Å, which are taken to have no barrier and aren't listed. Energies here are r²SCAN's with the quicker settings, which can be 0.1 eV or more off, over form A, which is the lowest. A form with no energy wasn't fully relaxed in DFT, and its shape may be a learned potential's.", "forms": {"A": {"energy, eV": 0.0, "form": "The guest lies 1.16 Å from the nearest site, which is one of Al. Site with no atom of its own within 0.7 Å: Al (1.2 Å from the guest). An atom of Al (2.3 Å from the guest) lies off the sites, or shares one.", "guest's nearest atoms' distances, Å": {"Al": [2.26, 2.41, 2.41, 2.58, 2.81], "Nb": [2.48]}}, "B": {"energy, eV": null, "form": "The guest lies 0.7 Å from the nearest site, which is one of Al. Site with no atom of its own within 0.7 Å: Al (3.3 Å from the guest). An atom of Al (2.4 Å from the guest) lies off the sites, or shares one. An atom of Al (3.9 Å from the guest) lies off the sites, or shares one.", "guest's nearest atoms' distances, Å": {"Al": [2.42, 2.54, 2.54, 2.63, 3.13, 3.13], "Nb": [2.65, 2.87, 2.87]}}, "C": {"energy, eV": null, "form": "The guest is on a site of Al, 0.61 Å from its centre. Site with no atom of its own within 0.7 Å: Al (3.5 Å from the guest). An atom of Al (2.5 Å from the guest) lies off the sites, or shares one. An atom of Al (4.4 Å from the guest) lies off the sites, or shares one.", "guest's nearest atoms' distances, Å": {"Nb": [2.51, 2.68], "Al": [2.51, 2.7, 2.7, 2.72, 2.73, 3.17, 3.17, 3.19]}}, "D": {"energy, eV": 0.06, "form": "The guest lies 0.85 Å from the nearest site, which is one of Al. Sites with no atom of their own within 0.7 Å: Al (0.9 Å from the guest), Al (3.6 Å from the guest). An atom of Al (2.4 Å from the guest) lies off the sites, or shares one. An atom of Al (4.5 Å from the guest) lies off the sites, or shares one.", "guest's nearest atoms' distances, Å": {"Al": [2.43, 2.53, 2.53, 2.83, 2.83], "Nb": [2.48, 2.57]}}, "E": {"energy, eV": 0.36, "form": "The guest lies 1.31 Å from the nearest site, which is one of Al. Site with no atom of its own within 0.7 Å: Al (1.3 Å from the guest). An atom of Al (2.1 Å from the guest) lies off the sites, or shares one.", "guest's nearest atoms' distances, Å": {"Al": [2.14, 2.41, 2.41], "Nb": [2.41, 2.41]}}}, "hops": [{"from": "A", "to": "B", "top, eV": null, "note": "No saddle was shown to join these forms. The path is a learned potential's or a straight one, which DFT checked only by single points."}, {"from": "B", "to": "C", "top, eV": null, "note": "No saddle was shown to join these forms. The path is a learned potential's or a straight one, which DFT checked only by single points."}, {"from": "D", "to": "E", "in which": "an atom of Al moves 1.58 Å", "top, eV": 0.38}, {"from": "E", "to": "D", "in which": "an atom of Al moves 1.58 Å", "top, eV": 0.38}, {"from": "C", "to": "B", "top, eV": null, "note": "No saddle was shown to join these forms. The path is a learned potential's or a straight one, which DFT checked only by single points."}, {"from": "B", "to": "A", "top, eV": null, "note": "No saddle was shown to join these forms. The path is a learned potential's or a straight one, which DFT checked only by single points."}]}, "notes_on_the_results": {"doubts": ["The fixed cell holds 0.30 eV of strain with the highest saddle, and in a larger one its energy would probably be lower by half of that or more.", "The fixed cell holds 0.36 eV of strain with the highest saddle of a further direction, and in a larger one its energy would probably be lower by half of that or more.", "At a limiting saddle it's mostly the host's atoms that move, so its prefactor assumes a quantum of 20 meV for them.", "A hop on the path lies only a little under the highest by a single point, and its saddle wasn't converged, so that barrier might be higher."]}, "run_times": ["a perfect crystal, relaxed in r²SCAN in VASP, 4 runs (1 to 4 atoms): 50 to 892 s each on 32 vCPUs (AMD EPYC).", "a perfect crystal, relaxed in PBEsol in VASP, 3 runs (1 to 4 atoms): 27 to 309 s each on 32 vCPUs (AMD EPYC).", "a perfect crystal, relaxed in RPBE in VASP, 3 runs (1 to 4 atoms): 27 to 471 s each on 32 vCPUs (AMD EPYC, Intel Xeon).", "a perfect crystal, relaxed in r²SCAN+rVV10 in VASP, 3 runs (1 to 4 atoms): 52 to 593 s each on 32 vCPUs (AMD EPYC).", "a reference gas, relaxed in r²SCAN in VASP, with its vibrations, 3 runs (2 atoms): 171 to 225 s each on 16 vCPUs (AMD EPYC).", "a reference gas, relaxed in PBEsol in VASP, with its vibrations, 3 runs (2 atoms): 78 to 195 s each on 16 vCPUs (AMD EPYC).", "a reference gas, relaxed in RPBE in VASP, with its vibrations, 3 runs (2 atoms): 80 to 177 s each on 16 vCPUs (AMD EPYC).", "a reference gas, relaxed in r²SCAN+rVV10 in VASP, with its vibrations, 3 runs (2 atoms): 389 to 766 s each on 16 vCPUs (AMD EPYC).", "single points in r²SCAN and r²SCAN+rVV10 in VASP, with Bader charges by critic2, and r²SCAN's levels on the fine mesh, 7 runs (108 to 109 atoms): 2,622 to 5,319 s each on 32 vCPUs (AMD EPYC, Intel Xeon).", "a PBEsol single point in VASP, on the coarse mesh, 7 runs (108 to 109 atoms): 289 to 613 s each on 16 vCPUs (AMD EPYC, Intel Xeon).", "a RPBE single point in VASP, on the coarse mesh, 7 runs (108 to 109 atoms): 503 to 801 s each on 16 vCPUs (AMD EPYC, Intel Xeon).", "a search for forms and paths with the learned potential PET-OMat-S 1.0, which only proposes structures (109 atoms): 750 s on 8 vCPUs (AMD EPYC).", "a search for forms and paths with the learned potential PET-MAD-S 1.6, which only proposes structures (109 atoms): 2,139 s on 8 vCPUs (AMD EPYC).", "the choice of the next runs, with any further paths from the learned potential PET-OMat-S 1.0, 9 runs: 1 to 187 s each on 4 vCPUs (AMD EPYC, Intel Xeon).", "a r²SCAN single point in VASP, to screen a proposed structure, 45 runs (109 atoms): 378 to 2,286 s each on 16 vCPUs (AMD EPYC, Intel Xeon).", "a r²SCAN relaxation in VASP, with the guest's force constants, 5 runs (109 atoms): 2,057 to 3,812 s each on 32 vCPUs (AMD EPYC, Intel Xeon).", "a r²SCAN search for a saddle in VASP, with the guest's force constants and a descent to its ends, 8 runs (109 atoms): 1,935 to 8,680 s each on 32 vCPUs (AMD EPYC, Intel Xeon).", "a r²SCAN search for a saddle in VASP, from an elastic band, with the guest's force constants and a descent to its ends, 4 runs (109 atoms): 7,463 to 23,797 s each on 32 vCPUs (AMD EPYC).", "PBEsol single points in VASP, with and without spin, 2 runs (109 atoms): 1,055 to 1,197 s each on 16 vCPUs (AMD EPYC)."]}